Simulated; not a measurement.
{"formula": "Ra4ScWReO12", "space_group": "R3m", "property": "band gap", "method": {"name": "HSE06, without phonons or spin–orbit coupling, but for the values that name the coupling", "program": "dft", "known_error": "In our tests on 25 oxides of early transition metals to which it gave 2 to 4 eV, HSE06 missed the measured gap, mostly an edge of absorption, by 0.4 eV on average, and was usually too wide."}, "notes": ["The change that spin–orbit coupling makes to the gap is from HSE06 made self-consistent with it.", "Coordinates of k are in the reciprocal axes of the conventional cell.", "The remaining notes are on the crystal's structure and ground state.", "Nearly all the compounds of Ra from which the hull is built are copies of like elements' compounds, so a missing competing phase is likelier than usual."], "structure": {"cell": {"a": 5.858, "c": 28.499}, "sites": [["Ra", "3a", 0, 0, 0], ["Ra", "3a", 0, 0, 0.1566], ["Ra", "3a", 0, 0, 0.4209], ["Ra", "3a", 0, 0, 0.582], ["Sc", "3a", 0, 0, 0.2927], ["W", "3a", 0, 0, 0.7105], ["Re", "3a", 0, 0, 0.8716], ["O", "9b", 0.1557, 0.8443, 0.7431], ["O", "9b", 0.1557, 0.8443, 0.913], ["O", "9b", 0.1728, 0.8272, 0.3322], ["O", "9b", 0.1813, 0.8187, 0.5046]], "relaxed_in": "r²SCAN", "starting_structure": "a guess, made by putting other elements into another crystal's structure, with its cell estimated from like compounds, by learned potentials and a fit to DFT's volumes"}, "values": {"band_gap_eV": 3.28, "gap_type": "indirect", "valence_top_at": "zone-boundary point k = (0, 0, 1.5)", "conduction_bottom_at": "zone-boundary point k = (0.5, 0, 0.5)", "least_direct_gap_eV": 3.31, "least_direct_gap_at": "zone-boundary point k = (0.5, 0, 0.5)", "band_gap_with_spin_orbit_eV": 3.11, "least_direct_gap_with_spin_orbit_eV": 3.25}, "ground_state": {"method": "r²SCAN", "program": "dft", "energy_above_hull_meV_per_atom": 0, "band_gap_eV": 2.35, "band_gap_with_spin_orbit_eV": 2.23, "magnetic_order": "none"}, "run_times": {"this_property": ["HSE06 single point with band energies (19 atoms, 32 k-points, bands at 1 k-point): 33 s on 32 vCPUs (Intel Xeon).", "HSE06 single point with band energies (19 atoms, 16 k-points, bands at 3 k-points): 60 s on 16 vCPUs (Intel Xeon).", "HSE06+SOC single point with band energies (19 atoms, 16 k-points, bands at 3 k-points): 15 min on 32 vCPUs (Intel Xeon).", "Together these used 8.3 vCPU-hours."]}}